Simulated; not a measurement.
{"series": "Adsorption of Mo(CO)6 on β-Ga₂O₃(010)", "what_changes": "how the surface is ended", "about": "These values are gathered from the members' own records, and the series may have further members that aren't given here. A pair of members is compared in the methods that have both. The methods disagree on it if two put it in opposite orders, each by more than any stated margin, and it's otherwise too close to tell if one is within that margin. Signs are counted likewise. A percentage is null where the mean size is within the margin. Agreement between methods doesn't show that they're right.", "quantities": [{"quantity": "adsorption energy, in eV", "methods_and_checks": ["Plane-wave PAW DFT, with one adsorbate in a periodic slab's cell. A learned potential proposed the poses, r²SCAN+rVV10 relaxed the best, and the other functionals took its lowest structure, which they relaxed again on metals and left as it was elsewhere, so another form may be lower in them. Each value is for the lowest structure found in which the adsorbate stays whole, counted from the clean slab and the free adsorbate, and is negative for binding. A member that reacted in every start, or in effect in its lowest structure, is missing. Reactions weren't searched for and no barrier was calculated, so a member with no remark on a lower product may be only metastable too. Members can also differ in their cell, as each one's coverage shows, and unlike surfaces in their slab's thickness and in how fully they're ended."], "members": [{"member": "bare β-Ga₂O₃(010)", "note": "0.7 per nm²; C bonded to the surface's O at 1.34 Å; counted from a metastable form of the clean slab; its class is unchecked against measurements", "r²SCAN+rVV10": -1.72, "rev-vdW-DF2": -1.16, "RPBE-D3": -0.69, "HSE06-D3": -1.67, "ωB97M-V": -1.71}, {"member": "fluorinated β-Ga₂O₃(010), with 2.9 terminal F and 8.7 bridging F per nm²", "note": "0.7 per nm²; O partly bonded to the surface's Ga at 2.36 Å; counted from a metastable form of the clean slab; its class is unchecked against measurements", "r²SCAN+rVV10": -1.08, "rev-vdW-DF2": -0.72, "RPBE-D3": -0.51, "HSE06-D3": -0.92, "ωB97M-V": -1.07}, {"member": "hydroxylated β-Ga₂O₃(010), with 5.8 terminal OH and 5.8 bridging OH per nm²", "note": "0.7 per nm²; hydrogen-bonded; counted from a metastable form of the clean slab; its class is unchecked against measurements", "r²SCAN+rVV10": -0.77, "rev-vdW-DF2": -0.52, "RPBE-D3": -0.6, "HSE06-D3": -0.73, "ωB97M-V": -0.78}], "agreement": {"margin": 0.05, "all methods": {"on_each_member's_sign": {"agree": 3, "disagree": 0}, "on_each_pair's_order": {"agree": 2, "disagree": 1}}, "rev-vdW-DF2 against r²SCAN+rVV10": {"on_each_member's_sign": {"agree": 3, "disagree": 0}, "on_each_pair's_order": {"agree": 3, "disagree": 0}, "mean_difference": 0.39, "mean_absolute_difference_as_percent_of_the_mean_size": 32.8, "mean_absolute_difference_in_changes_between_members_as_percent_of_their_mean_size": 32.6}, "RPBE-D3 against r²SCAN+rVV10": {"on_each_member's_sign": {"agree": 3, "disagree": 0}, "on_each_pair's_order": {"agree": 2, "disagree": 1}, "mean_difference": 0.59, "mean_absolute_difference_as_percent_of_the_mean_size": 49.6, "mean_absolute_difference_in_changes_between_members_as_percent_of_their_mean_size": 90.5}, "HSE06-D3 against r²SCAN+rVV10": {"on_each_member's_sign": {"agree": 3, "disagree": 0}, "on_each_pair's_order": {"agree": 3, "disagree": 0}, "mean_difference": 0.0833, "mean_absolute_difference_as_percent_of_the_mean_size": 7.0, "mean_absolute_difference_in_changes_between_members_as_percent_of_their_mean_size": 12.6}, "ωB97M-V against r²SCAN+rVV10": {"on_each_member's_sign": {"agree": 3, "disagree": 0}, "on_each_pair's_order": {"agree": 3, "disagree": 0}, "mean_difference": 0.00333, "mean_absolute_difference_as_percent_of_the_mean_size": 0.8, "mean_absolute_difference_in_changes_between_members_as_percent_of_their_mean_size": 2.1}}}]}